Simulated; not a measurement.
{"formula": "La4Ni2C5", "space_group": "Pmm2", "property": "orbital make-up of the electronic states", "method": {"name": "r²SCAN, with Löwdin's projections of the states", "program": "our DFT code", "known_error": "In our tests on 61 crystals, our DFT code and VASP agreed within 0.05 eV on a centre and 1 point on a share nine times in ten, but another choice of orbitals often changes a share by 10 to 60% of itself, and typically moves a centre by 0.1 eV, or by 0.3 for an early metal's d and 0.7 for a metal's p."}, "notes": ["Our DFT code projects the states on free atoms' orbitals, made orthogonal by Löwdin's method, and our own script averages over energy, so counts and shares are approximate.", "A shell's centre is the mean energy of the middle 80% of its filled states, over all its element's atoms, and its marks are the means around their 10% and 90% points. Its count includes its share of the bonds, so a formally empty shell has one too.", "Energies are from the Fermi level, and states are counted down to −12 eV, or −17 for La 5d and C 2p. A shell may have gaps between its marks, so its centre is a mean and needn't be a level. Weight in a distant band can pull a mark far out, and the centre too.", "Densities of states are of both spins, and are converged to about 5%, except beside narrow peaks and in dips. Those at the Fermi level are averaged over about 0.1 eV, so beside a steep edge they take in its tail.", "The rest of the states lies in shells that aren't named, such as most elements' outer s, or in no orbital, as between the atoms. Most metals' empty p shells aren't projected on, so their neighbours' counts and shares take in part of that weight.", "The d shell of La is wide enough to take in part of the neighbours' states, so its weight in the filled states and at the Fermi level can be too high.", "The f shell of La is empty in the free atom, so its count is mixed in from other states, and its weight in the filled states and at the Fermi level depends much on the projection."], "structure": {"cell": {"a": 4.008, "b": 12.161, "c": 3.828}, "sites": [["La", "1a", 0, 0, 0], ["La", "1d", 0.5, 0.5, 0.1954], ["La", "2g", 0, 0.293, 0.6827], ["Ni", "2h", 0.5, 0.1158, 0.5083], ["C", "1b", 0, 0.5, 0.7546], ["C", "2h", 0.5, 0.1637, 0.0088], ["C", "2h", 0.5, 0.2582, 0.1984]], "relaxed_in": "r²SCAN", "starting_structure": "a guess, made by putting other elements into another crystal's structure, and relaxing or resizing it with learned potentials"}, "values": {"filled_shells": {"La 5d": {"electrons_per_atom": 2.0, "centre_eV": -2.71, "lower_mark_eV": -8.3, "upper_mark_eV": -0.4}, "La 4f": {"electrons_per_atom": 0.2, "centre_eV": -2.09, "lower_mark_eV": -6.2, "upper_mark_eV": -0.5}, "Ni 3d": {"electrons_per_atom": 8.7, "centre_eV": -2.28, "lower_mark_eV": -3.9, "upper_mark_eV": -1.5}, "C 2p": {"electrons_per_atom": 3.1, "centre_eV": -4.15, "lower_mark_eV": -9.4, "upper_mark_eV": -1.0}}, "states_at_the_fermi_level_per_eV_per_atom": 0.46, "mean_states_per_eV_per_atom_in_ranges_from_the_fermi_level": {"−1.5 to 0 eV": 0.55, "−0.3 to 0 eV": 0.41, "0 to 0.3 eV": 0.53, "0 to 1.5 eV": 0.54}, "shares_at_the_fermi_level_percent": {"La 5d": 56, "C 2p": 21, "Ni 3d": 10, "La 4f": 5, "the rest": 7}, "states_at_the_fermi_level_per_eV_per_atom_of_its_element": {"La 5d": 0.71, "La 4f": 0.062, "Ni 3d": 0.25, "C 2p": 0.21}}, "ground_state": {"method": "r²SCAN", "program": "our DFT code", "energy_above_hull_meV_per_atom": 51, "magnetic_order": "none"}, "notes_on_the_results": {"notes": ["Within 1.5 eV of the Fermi level the density of states, per eV and atom and averaged over about 0.1 eV, is highest (0.82) at −1.30 eV. It stays above half of that from −2.88 to −0.68 eV, which reaches beyond those 1.5 eV. Within 1.5 eV of the Fermi level it is lowest (0.23) at −0.45 eV."]}, "run_times": {"this_property": ["Our DFT code, r²SCAN single point with density of states (11 atoms, 243 k-points, 1,632-point k-mesh for the density of states): 41 s on 16 vCPUs (AMD EPYC)."]}}